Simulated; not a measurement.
{"series": "Adsorption of water and the alcohols, ROH, on TiN(111), with a full layer of F in the places of the next N", "what_changes": "the group R", "about": "These values are gathered from the members' own records, and the series may have further members that aren't given here. A pair of members is compared in the methods that have both. The methods disagree on it if two put it in opposite orders, each by more than any stated margin, and it's otherwise too close to tell if one is within that margin. Signs are counted likewise. A percentage is null where the mean size is within the margin. Agreement between methods doesn't show that they're right.", "quantities": [{"quantity": "adsorption energy, in eV", "methods_and_checks": ["Plane-wave PAW DFT, with one adsorbate in a periodic slab's cell. A learned potential proposed the poses, r²SCAN+rVV10 relaxed the best, and the other functionals took its lowest structure, which they relaxed again on metals and left as it was elsewhere, so another form may be lower in them. Each value is for the lowest structure found in which the adsorbate stays whole, counted from the clean slab and the free adsorbate, and is negative for binding. A member that reacted in every start, or in effect in its lowest structure, is missing. Reactions weren't searched for and no barrier was calculated, so a member with no remark on a lower product may be only metastable too. Members can also differ in their cell, as each one's coverage shows, and unlike surfaces in their slab's thickness and in how fully they're ended."], "members": [{"member": "H2O", "note": "1.1 per nm²; no bond to the surface; its class is unchecked against measurements", "r²SCAN+rVV10": -0.15, "rev-vdW-DF2": -0.11, "vdW-DF2": -0.14}, {"member": "MeOH", "note": "1.1 per nm²; no bond to the surface; its class is unchecked against measurements", "r²SCAN+rVV10": -0.24, "rev-vdW-DF2": -0.18, "vdW-DF2": -0.22}, {"member": "EtOH", "note": "1.1 per nm²; no bond to the surface; its class is unchecked against measurements", "r²SCAN+rVV10": -0.29, "rev-vdW-DF2": -0.23, "vdW-DF2": -0.27}], "agreement": {"margin": 0.05, "all methods": {"on_each_member's_sign": {"agree": 3, "disagree": 0}, "on_each_pair's_order": {"agree": 2, "disagree": 0, "too_close_to_tell": 1}}, "rev-vdW-DF2 against r²SCAN+rVV10": {"on_each_member's_sign": {"agree": 3, "disagree": 0}, "on_each_pair's_order": {"agree": 2, "disagree": 0, "too_close_to_tell": 1}, "mean_difference": 0.0533, "mean_absolute_difference_as_percent_of_the_mean_size": 23.5, "mean_absolute_difference_in_changes_between_members_as_percent_of_their_mean_size": 14.3}, "vdW-DF2 against r²SCAN+rVV10": {"on_each_member's_sign": {"agree": 3, "disagree": 0}, "on_each_pair's_order": {"agree": 2, "disagree": 0, "too_close_to_tell": 1}, "mean_difference": 0.0167, "mean_absolute_difference_as_percent_of_the_mean_size": 7.4, "mean_absolute_difference_in_changes_between_members_as_percent_of_their_mean_size": 7.1}}}]}